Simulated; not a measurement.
{"series": "The cleavage of zinc-blende GaSb", "what_changes": "the plane", "about": "These values are gathered from the members' own records, and the series may have further members that aren't given here. A pair of members is compared in the methods that have both. The methods disagree on it if two put it in opposite orders, each by more than any stated margin, and it's otherwise too close to tell if one is within that margin. Signs are counted likewise. A percentage is null where the mean size is within the margin. Agreement between methods doesn't show that they're right.", "quantities": [{"quantity": "the lowest relaxed work of separation, in J/m²", "methods_and_checks": ["The work of separation is the energy to part the crystal at a cut, per unit area, and so is the sum of the two new faces' energies. The rigid one moves the two sides apart with no atom relaxed, and the traction is its slope with the opening. r²SCAN relaxed a member in VASP 6.6.1 (a patched build), and any other functional is a single point on its structures, strained to its own lattice but for HSE06 and r²SCAN+rVV10. On the cases calculated so far, the main method missed its check against published measurements, most of them taken from abstracts or at second hand: Griffith's toughness was off by 31% (0.18 MPa√m) at the median of 37 measured planes of brittle crystals, and too low in 25, and the order was right in 92% of the pairs whose measurements differ by over 30%. The plane of lowest toughness was one that is seen to cleave most readily in 36 of 47 crystals."], "members": [{"member": "(1 1 1)", "note": "From either of two starts, a single point for PBEsol's value kept under half the moments of the state that it repeats, so it may be another magnetic state's. HSE06 gave no result. One of its runs didn't converge, or ran out of time, from either of two starts. One of the structures that were tried didn't converge, or ran out of time, so a lower one may have been missed. A trial of moments didn't converge, so a lower magnetic state may have been missed. The narrow slab relaxed without the dipole correction, though its faces' levels differ by 1.0 eV. With it its ions would move a little, and those levels with them. The cut's two faces differ, and charge or a field can pass between them through so thin a slab. The work may then depend on its thickness. The rigid cut has no gap, as is usual for a polar cut, whose work may be much lower with a stepped cut in a larger cell than was searched. From either of two starts, a single point for r²SCAN+rVV10's value kept under half the moments of the state that it repeats, so it may be another magnetic state's. HSE06 gave no result in the wider cell. Its run crashed, or ran out of time or memory.", "r2SCAN": 1.327, "PBEsol": 1.234, "r2SCAN+rVV10": 1.531}, {"member": "(1 1 0)", "r2SCAN": 1.124, "PBEsol": 1.125, "r2SCAN+rVV10": 1.364, "HSE06": 1.074}], "agreement": {"margin": 0.03, "all methods": {"on_each_member's_sign": {"agree": 2, "disagree": 0}, "on_each_pair's_order": {"agree": 1, "disagree": 0}}, "PBEsol against r2SCAN": {"on_each_member's_sign": {"agree": 2, "disagree": 0}, "on_each_pair's_order": {"agree": 1, "disagree": 0}, "mean_difference": -0.046, "mean_absolute_difference_as_percent_of_the_mean_size": 3.8, "mean_absolute_difference_in_changes_between_members_as_percent_of_their_mean_size": 46.3}, "r2SCAN+rVV10 against r2SCAN": {"on_each_member's_sign": {"agree": 2, "disagree": 0}, "on_each_pair's_order": {"agree": 1, "disagree": 0}, "mean_difference": 0.222, "mean_absolute_difference_as_percent_of_the_mean_size": 18.1, "mean_absolute_difference_in_changes_between_members_as_percent_of_their_mean_size": 17.7}}}, {"quantity": "the rigid work of separation, in J/m²", "methods_and_checks": ["The work of separation is the energy to part the crystal at a cut, per unit area, and so is the sum of the two new faces' energies. The rigid one moves the two sides apart with no atom relaxed, and the traction is its slope with the opening. r²SCAN relaxed a member in VASP 6.6.1 (a patched build), and any other functional is a single point on its structures, strained to its own lattice but for HSE06 and r²SCAN+rVV10. On the cases calculated so far, the main method missed its check against published measurements, most of them taken from abstracts or at second hand: Griffith's toughness was off by 31% (0.18 MPa√m) at the median of 37 measured planes of brittle crystals, and too low in 25, and the order was right in 92% of the pairs whose measurements differ by over 30%. The plane of lowest toughness was one that is seen to cleave most readily in 36 of 47 crystals."], "members": [{"member": "(1 1 1)", "note": "From either of two starts, a single point for PBEsol's value kept under half the moments of the state that it repeats, so it may be another magnetic state's. HSE06 gave no result. One of its runs didn't converge, or ran out of time, from either of two starts. One of the structures that were tried didn't converge, or ran out of time, so a lower one may have been missed. A trial of moments didn't converge, so a lower magnetic state may have been missed. The narrow slab relaxed without the dipole correction, though its faces' levels differ by 1.0 eV. With it its ions would move a little, and those levels with them. The cut's two faces differ, and charge or a field can pass between them through so thin a slab. The work may then depend on its thickness. The rigid cut has no gap, as is usual for a polar cut, whose work may be much lower with a stepped cut in a larger cell than was searched. From either of two starts, a single point for r²SCAN+rVV10's value kept under half the moments of the state that it repeats, so it may be another magnetic state's. HSE06 gave no result in the wider cell. Its run crashed, or ran out of time or memory.", "r2SCAN": 1.944, "PBEsol": 1.901, "r2SCAN+rVV10": 2.17}, {"member": "(1 1 0)", "r2SCAN": 1.974, "PBEsol": 1.915, "r2SCAN+rVV10": 2.21}], "agreement": {"margin": 0.03, "all methods": {"on_each_member's_sign": {"agree": 2, "disagree": 0}, "on_each_pair's_order": {"agree": 0, "disagree": 0, "too_close_to_tell": 1}}, "PBEsol against r2SCAN": {"on_each_member's_sign": {"agree": 2, "disagree": 0}, "on_each_pair's_order": {"agree": 0, "disagree": 0, "too_close_to_tell": 1}, "mean_difference": -0.051, "mean_absolute_difference_as_percent_of_the_mean_size": 2.6, "mean_absolute_difference_in_changes_between_members_as_percent_of_their_mean_size": 53.3}, "r2SCAN+rVV10 against r2SCAN": {"on_each_member's_sign": {"agree": 2, "disagree": 0}, "on_each_pair's_order": {"agree": 0, "disagree": 0, "too_close_to_tell": 1}, "mean_difference": 0.231, "mean_absolute_difference_as_percent_of_the_mean_size": 11.8, "mean_absolute_difference_in_changes_between_members_as_percent_of_their_mean_size": 33.3}}}, {"quantity": "the peak of the rigid traction, in GPa", "methods_and_checks": ["The work of separation is the energy to part the crystal at a cut, per unit area, and so is the sum of the two new faces' energies. The rigid one moves the two sides apart with no atom relaxed, and the traction is its slope with the opening. r²SCAN relaxed a member in VASP 6.6.1 (a patched build), and any other functional is a single point on its structures, strained to its own lattice but for HSE06 and r²SCAN+rVV10. On the cases calculated so far, the main method missed its check against published measurements, most of them taken from abstracts or at second hand: Griffith's toughness was off by 31% (0.18 MPa√m) at the median of 37 measured planes of brittle crystals, and too low in 25, and the order was right in 92% of the pairs whose measurements differ by over 30%. The plane of lowest toughness was one that is seen to cleave most readily in 36 of 47 crystals."], "members": [{"member": "(1 1 1)", "note": "From either of two starts, a single point for PBEsol's value kept under half the moments of the state that it repeats, so it may be another magnetic state's. HSE06 gave no result. One of its runs didn't converge, or ran out of time, from either of two starts. One of the structures that were tried didn't converge, or ran out of time, so a lower one may have been missed. A trial of moments didn't converge, so a lower magnetic state may have been missed. The narrow slab relaxed without the dipole correction, though its faces' levels differ by 1.0 eV. With it its ions would move a little, and those levels with them. The cut's two faces differ, and charge or a field can pass between them through so thin a slab. The work may then depend on its thickness. The rigid cut has no gap, as is usual for a polar cut, whose work may be much lower with a stepped cut in a larger cell than was searched. From either of two starts, a single point for r²SCAN+rVV10's value kept under half the moments of the state that it repeats, so it may be another magnetic state's. HSE06 gave no result in the wider cell. Its run crashed, or ran out of time or memory.", "r2SCAN": 12.1, "PBEsol": 11.8, "r2SCAN+rVV10": 12.7}, {"member": "(1 1 0)", "r2SCAN": 12.4, "PBEsol": 12.1, "r2SCAN+rVV10": 13.0}], "agreement": {"margin": 0.3, "all methods": {"on_each_member's_sign": {"agree": 2, "disagree": 0}, "on_each_pair's_order": {"agree": 0, "disagree": 0, "too_close_to_tell": 1}}, "PBEsol against r2SCAN": {"on_each_member's_sign": {"agree": 2, "disagree": 0}, "on_each_pair's_order": {"agree": 0, "disagree": 0, "too_close_to_tell": 1}, "mean_difference": -0.3, "mean_absolute_difference_as_percent_of_the_mean_size": 2.4, "mean_absolute_difference_in_changes_between_members_as_percent_of_their_mean_size": 0.0}, "r2SCAN+rVV10 against r2SCAN": {"on_each_member's_sign": {"agree": 2, "disagree": 0}, "on_each_pair's_order": {"agree": 0, "disagree": 0, "too_close_to_tell": 1}, "mean_difference": 0.6, "mean_absolute_difference_as_percent_of_the_mean_size": 4.9, "mean_absolute_difference_in_changes_between_members_as_percent_of_their_mean_size": 0.0}}}, {"quantity": "Griffith's toughness at its least, in MPa√m", "methods_and_checks": ["The work of separation is the energy to part the crystal at a cut, per unit area, and so is the sum of the two new faces' energies. The rigid one moves the two sides apart with no atom relaxed, and the traction is its slope with the opening. r²SCAN relaxed a member in VASP 6.6.1 (a patched build), and any other functional is a single point on its structures, strained to its own lattice but for HSE06 and r²SCAN+rVV10. On the cases calculated so far, the main method missed its check against published measurements, most of them taken from abstracts or at second hand: Griffith's toughness was off by 31% (0.18 MPa√m) at the median of 37 measured planes of brittle crystals, and too low in 25, and the order was right in 92% of the pairs whose measurements differ by over 30%. The plane of lowest toughness was one that is seen to cleave most readily in 36 of 47 crystals."], "members": [{"member": "(1 1 1)", "note": "From either of two starts, a single point for PBEsol's value kept under half the moments of the state that it repeats, so it may be another magnetic state's. HSE06 gave no result. One of its runs didn't converge, or ran out of time, from either of two starts. One of the structures that were tried didn't converge, or ran out of time, so a lower one may have been missed. A trial of moments didn't converge, so a lower magnetic state may have been missed. The narrow slab relaxed without the dipole correction, though its faces' levels differ by 1.0 eV. With it its ions would move a little, and those levels with them. The cut's two faces differ, and charge or a field can pass between them through so thin a slab. The work may then depend on its thickness. The rigid cut has no gap, as is usual for a polar cut, whose work may be much lower with a stepped cut in a larger cell than was searched. From either of two starts, a single point for r²SCAN+rVV10's value kept under half the moments of the state that it repeats, so it may be another magnetic state's. HSE06 gave no result in the wider cell. Its run crashed, or ran out of time or memory.", "r2SCAN": 0.349}, {"member": "(1 1 0)", "r2SCAN": 0.307}]}]}